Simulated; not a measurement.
{"property": "nucleation of a metal on a surface: a small cluster, flat against heaped", "metal": "Mn", "atoms": 5, "substrate": "TiN(111), with a full layer of O in the places of the next N", "series": ["Mn clusters on TiN(111), with a full layer of O in the places of the next N, by the number of atoms", "Clusters of 5 atoms on TiN(111), with a full layer of O in the places of the next N, by the metal", "Clusters of 5 Mn atoms, by the substrate"], "slab": "The slab was cut from the bulk crystal, with 7 atomic layers, of which 4 are Ti. The lowest 3 are held at the bulk's places. A held layer of O covers its back. Its cell has 108 atoms. The full, ordered layer is an idealised ending.", "method": "Plane-wave PAW DFT, with a dipole correction, a 3×3 k-mesh and 0.15 eV of Gaussian smearing, from which the energies are extrapolated to none. r²SCAN+rVV10 (cutoff 570 eV) chose the structures. RPBE (510 eV) and PBEsol (510 eV) relaxed those again wherever they give a value, with no wider search. All are on r²SCAN+rVV10's lattice. In the DFT code each final energy had a search for lower electronic states with collinear spins, which doesn't try every magnetic order. There is no spin–orbit, zero-point or thermal term, and no vibrations were calculated. The free atom is in each method's lowest state, which needn't be the real atom's.", "search": "The learned potentials PET-MAD-S v1.6.0 and PET-OMat-S v1.0.0 (with D3) and a third one relaxed 470 random, grown and altered starts, and any that split or came within 4.3 Å of its periodic image was dropped. r²SCAN+rVV10 at 450 eV on a 2×2 k-mesh shifted off Γ began to relax 20 of their low structures, and went on with 8, of which 3 had the full settings. A potential also chose some of the relaxations' steps, but every structure here ends on DFT's own forces (at most 0.06 eV/Å, or 0.08 in the other relaxed methods).", "definitions": "A cluster is heaped if an atom sits on top of others, or stands over 1.2 Å above one and clearly further from the slab, so an upright one counts. Any other is called flat, and can be tilted, puckered or even three-dimensional. Either may be a saddle. One under which a bond of the slab has parted counts apart, as reacted. Reactions, alloying and defects weren't searched for. But for their difference, the energies are of the lower of flat and heaped, and a positive binding is a gain.", "known_errors": "This method missed our own marks against measurements. In r²SCAN+rVV10, dimers' binding on metals had a median error of 47% (0.09 eV; always guessing the measured median gives 34%), too strong in 6 of 14, with the right sign in 10 of 11 changes over 0.1 eV. Lone atoms' binding, nearly all on metals, had a median error of 26% (0.53 eV; always guessing the measured median gives 15%), too strong in 21 of 26, with the right sign in 48 of 62 changes over 0.1 eV. Whether the flat cluster of six is the lower gave the observed wetting in 50 of 59 pairs, and wrongly said 'wets' in 9 and 'does not wet' in 0, while guessing that metals alone are wetted gets 50. No nitride, silica or passivated face was among these. A search of twice the effort from another seed, on 25 random pairs of this sort, ended over 0.1 eV lower for 8 of 129 structures and as much higher for 1 (by at most 1.2 eV, or 11% of that one's binding against free atoms). It found 6 forms that the first hadn't, and missed 3. With a denser mesh (and a metal one layer thicker) or a wider sheet, the binding per atom of 12 clusters of four against free atoms moved by at most 0.09 eV (2%). Heaped less flat moved by at most 0.11 eV (10% of its mean size), but for one case whose new search missed the lowest heap, by 2.0 eV.", "energies_eV": {"heaped less flat, for the whole cluster (positive if flat is lower)": {"r²SCAN+rVV10": 0.17, "RPBE": -0.41, "PBEsol": -0.27}, "binding per atom, against lone adatoms": {"r²SCAN+rVV10": -0.06, "RPBE": -0.11, "PBEsol": -0.21}, "binding of the last atom, against a lone adatom": {"r²SCAN+rVV10": -0.25, "RPBE": -0.03, "PBEsol": -0.29}, "binding per atom, against free atoms": {"r²SCAN+rVV10": 2.66, "RPBE": 1.97, "PBEsol": 2.81}, "binding against two clusters, of 3 and 2 atoms": {"r²SCAN+rVV10": -0.21, "RPBE": 0.13, "PBEsol": 0.01}}, "agreement_on_the_sign": {"heaped less flat, for the whole cluster (positive if flat is lower)": "the methods disagree", "binding per atom, against lone adatoms": "all 3 methods agree"}, "structures_in_r²SCAN+rVV10": {"surface_cell_ang": [[10.35, 0.0], [-5.17, 8.96]], "flat": {"shape": "planar", "raised_atoms": 0, "distances_between_neighbours_ang": [2.89, 2.89, 2.91, 2.96, 3.03, 3.07], "each_atom's_nearest_in_the_slab_ang": ["O 2.08, O 2.13, O 2.18", "O 2.10, O 2.12, O 2.19", "O 2.16, O 2.19, O 2.31", "O 2.09, O 2.14, O 2.16", "O 2.06, O 2.13, O 2.20"], "heights_over_the_clean_slab's_highest_atom_but_H_ang": [1.49, 1.49, 1.62, 1.49, 1.47], "largest_move_of_a_slab_atom_but_H_ang": 0.24, "bader_charge_e": 4.39, "atoms'_Hirshfeld_moments_muB": [4.9, -4.9, 4.7, -4.8, 4.9], "moment_of_the_cell_muB": 4.9, "work_function_eV": 3.9, "binding_within_the_cluster_lifted_off_and_frozen_eV": 3.7, "binding_of_that_frozen_cluster_to_the_slab_eV": 9.59, "distance_to_its_periodic_image_ang": 5.1, "atoms_from_its_middle_ang": ["Mn -2.57 1.53 -0.02", "Mn 0.04 -2.97 -0.02", "Mn -0.01 0.06 0.11", "Mn -0.05 2.94 -0.02", "Mn 2.59 -1.56 -0.04"], "nearest_slab_atoms_ang": ["O 3.40 -2.93 -1.35", "O -4.20 1.49 -1.32", "O 0.80 4.36 -1.31", "O 0.82 -4.40 -1.35", "O -1.62 -2.99 -1.34", "O 3.40 -0.10 -1.35", "O -1.71 2.95 -1.36", "O 0.81 1.45 -1.32", "O -1.67 0.03 -1.32", "O 0.85 -1.47 -1.39", "Ti 4.37 -1.50 -2.48", "Ti -3.49 3.04 -2.49", "Ti 1.74 -3.02 -2.58", "Ti -3.46 -0.05 -2.47", "Ti 1.77 2.97 -2.47", "Ti -0.90 4.53 -2.48", "Ti -0.89 -4.54 -2.47", "Ti -0.91 -1.49 -2.55", "Ti -0.86 1.47 -2.61", "Ti 1.74 0.03 -2.56"]}, "heaped": {"shape": "three-dimensional", "raised_atoms": 1, "distances_between_neighbours_ang": [2.62, 2.62, 2.74, 2.9, 2.9, 3.3, 3.3], "each_atom's_nearest_in_the_slab_ang": ["O 2.04, O 2.08", "O 2.13, O 2.13, O 2.14", "O 2.04, O 2.08, O 2.35", "O 2.09, O 2.09, O 2.30", "O 3.16"], "heights_over_the_clean_slab's_highest_atom_but_H_ang": [1.51, 1.5, 1.5, 1.52, 3.34], "largest_move_of_a_slab_atom_but_H_ang": 0.24, "bader_charge_e": 3.63, "atoms'_Hirshfeld_moments_muB": [4.7, -4.8, 4.7, 4.9, -4.3], "moment_of_the_cell_muB": 5.7, "work_function_eV": 3.31, "binding_within_the_cluster_lifted_off_and_frozen_eV": 4.78, "binding_of_that_frozen_cluster_to_the_slab_eV": 8.34, "distance_to_its_periodic_image_ang": 5.2, "atoms_from_its_middle_ang": ["Mn -1.34 -1.06 -0.37", "Mn 1.30 -2.26 -0.38", "Mn 1.59 0.63 -0.37", "Mn -1.29 2.23 -0.36", "Mn -0.27 0.46 1.47"], "nearest_slab_atoms_ang": ["O -2.85 -0.88 -1.73", "O 2.19 2.03 -1.73", "O 2.18 -0.85 -1.72", "O -0.35 -2.31 -1.72", "O -2.86 2.13 -1.72", "O -0.41 3.54 -1.72", "O 2.15 -3.73 -1.68", "O -0.35 0.61 -1.69", "Ti -2.12 -2.42 -2.90", "Ti 3.16 0.63 -2.89", "Ti -2.13 3.69 -2.85", "Ti 0.49 -0.84 -2.98", "Ti 3.13 -2.36 -2.86", "Ti 0.48 -3.89 -2.86", "Ti -2.10 0.63 -2.91", "Ti 0.51 2.13 -2.91"]}}, "lone_adatom": {"binding_against_the_free_atom_eV": {"r²SCAN+rVV10": 2.72, "RPBE": 2.08, "PBEsol": 3.02}, "in_r²SCAN+rVV10": {"each_atom's_nearest_in_the_slab_ang": ["O 2.01, O 2.01, O 2.01"], "heights_over_the_clean_slab's_highest_atom_but_H_ang": [1.26], "largest_move_of_a_slab_atom_but_H_ang": 0.15, "bader_charge_e": 1.36, "atoms'_Hirshfeld_moments_muB": [4.6], "moment_of_the_cell_muB": 4.7, "work_function_eV": 4.13}}, "free_atom's_unpaired_electrons": {"r²SCAN+rVV10": 5.0, "RPBE": 5.0, "PBEsol": 5.0}, "clean_slab_in_r²SCAN+rVV10": {"work_function_eV": 5.64}, "other_runs": "Those of the lone adatom, the clean slab and the other references are in this pair's record of two atoms, and each smaller cluster's in its own.", "run_times": ["relaxations with a learned potential, and not DFT, 5 runs (113 atoms): 1 to 23 s each on one shared H100.", "search for a cluster's structures on the learned potential PET-MAD-S v1.6.0 (113 atoms): 993 s on 8 vCPUs (AMD EPYC).", "search for a cluster's structures on the learned potential PET-OMat-S v1.0.0 (113 atoms): 355 s on 8 vCPUs (AMD EPYC).", "r²SCAN+rVV10 points of a first look at a cluster, in the DFT code, 8 runs (113 atoms): 196 to 480 s each on 16 vCPUs (AMD EPYC, AMD EPYC 9755, Intel Xeon, Intel Xeon Platinum 8488C).", "r²SCAN+rVV10 points of a first look at a cluster (first steps chosen on PET-MAD-S v1.6.0, corrected to them), in the DFT code, 6 runs (113 atoms): 284 to 545 s each on 16 vCPUs (AMD EPYC, AMD EPYC 9755, Intel Xeon, Intel Xeon 6975P-C).", "r²SCAN+rVV10 points of a first look at a cluster (first steps chosen on PET-OMat-S v1.0.0, corrected to them), in the DFT code, 6 runs (113 atoms): 163 to 306 s each on 16 vCPUs (AMD EPYC, Intel Xeon, Intel Xeon 6975P-C).", "r²SCAN+rVV10 points that relax a cluster (first steps chosen on PET-OMat-S v1.0.0, corrected to them), in the DFT code, 3 runs (113 atoms): 160 to 227 s each on 16 vCPUs (AMD EPYC).", "r²SCAN+rVV10 points that relax a cluster, in the DFT code, 2 runs (113 atoms): 255 to 542 s each on 16 vCPUs (Intel Xeon).", "r²SCAN+rVV10 points that relax a cluster (first steps chosen on PET-MAD-S v1.6.0, corrected to them), in the DFT code (113 atoms): 1,639 s on 16 vCPUs (Intel Xeon).", "r²SCAN+rVV10 points that relax a cluster, with the search for lower states, in the DFT code, 2 runs (113 atoms): 610 to 1,326 s each on 32 vCPUs (AMD EPYC, Intel Xeon).", "r²SCAN+rVV10 points that relax a cluster, with the search for lower states (first steps chosen on PET-OMat-S v1.0.0, corrected to them), in the DFT code (113 atoms): 2,787 s on 32 vCPUs (Intel Xeon).", "RPBE points that relax a cluster, with the search for lower states, in the DFT code, 2 runs (113 atoms): 594 to 1,264 s each on 32 vCPUs (Intel Xeon).", "PBEsol points that relax a cluster, with the search for lower states, in the DFT code, 2 runs (113 atoms): 705 to 844 s each on 32 vCPUs (AMD EPYC).", "r²SCAN+rVV10 single points of a cluster lifted off its slab, with the search for lower states, in the DFT code, 2 runs (5 atoms): 173 to 2,078 s each on 8 vCPUs (AMD EPYC, Intel Xeon)."]}